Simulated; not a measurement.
{"material": "amorphous As₂₂Si₇Te₇₁", "family": "chalcogenide glasses", "design": {"Ge": 0, "As": 22, "Sb": 0, "Si": 7, "Ga": 0, "chalcogens": {"Te": 100}}, "nominal_atomic_percent": {"As": 22, "Si": 7, "Te": 71.0}, "method": "One small cell of this glass, which a learned potential quenched from the melt. r²SCAN-D3 in the DFT code relaxed the atoms without spin, in a cell whose volume the potential had set, and HSE06 was run on the result. A gap lies between a cell's highest filled and lowest empty levels at Γ. The gap without tail states leaves about four orbitals per hundred atoms out of each band. The formation energy is from the elements' crystals, with no correction. The quench is many orders of magnitude faster than any real melt's, and the glass has no hydrogen or pores, so a deposited film may be denser or lighter. This composition may crystallise or unmix when it is really melted. In tests r²SCAN-D3 lowered the potential's resting cells by 20 to 75 meV/atom, so the potential's structures are approximate.", "check_against_measurements": "None of these values has been checked against measurements.", "atoms_in_the_cell": {"As": 18, "Si": 6, "Te": 58}, "shows_crystalline_order": false, "formation_energy_ev_per_atom": 0.095, "r2scan_gap_ev": 0.197, "r2scan_gap_without_tail_states_ev": 0.909, "hse06_gap_ev": 0.342, "hse06_gap_without_tail_states_ev": 1.231, "relaxation": {"converged": true, "steps": 25, "energy_change_ev": -3.175, "largest_force_left_ev_per_angstrom": 0.033}, "structure_from_the_learned_potential": {"cubic_cell_side_angstrom": 14.071, "positions_angstrom": {"As": [[1.288, 12.742, 9.954], [6.264, 2.374, 9.607], [13.515, 13.729, 8.625], [0.844, 2.521, 4.194], [13.535, 11.19, 13.468], [12.819, 9.899, 11.488], [8.902, 0.305, 11.539], [8.11, 4.12, 10.966], [8.143, 2.449, 7.979], [5.822, 8.782, 2.331], [4.685, 7.212, 3.924], [2.011, 1.023, 5.861], [10.271, 9.302, 7.896], [12.662, 2.414, 5.246], [4.088, 10.556, 2.719], [6.968, 12.748, 8.654], [7.823, 8.606, 13.155], [4.13, 5.467, 9.553]], "Si": [[0.554, 10.495, 10.034], [6.766, 0.23, 10.494], [6.473, 5.327, 12.163], [4.393, 1.413, 8.393], [0.766, 1.549, 7.884], [9.499, 9.957, 10.058]], "Te": [[5.556, 11.774, 13.875], [11.636, 5.426, 13.454], [9.34, 9.798, 0.933], [7.082, 10.652, 10.263], [9.609, 0.295, 4.72], [3.927, 9.449, 8.246], [2.363, 2.074, 9.78], [10.836, 0.939, 0.659], [10.918, 8.365, 4.63], [0.145, 12.273, 6.541], [7.226, 0.808, 6.083], [11.979, 7.024, 8.977], [13.91, 9.742, 7.725], [1.775, 4.838, 5.044], [9.748, 7.888, 11.497], [7.843, 4.499, 4.699], [3.116, 6.165, 2.063], [13.281, 0.06, 2.009], [8.179, 7.575, 7.404], [14.069, 10.417, 3.593], [0.077, 5.065, 0.514], [8.361, 2.486, 12.957], [5.777, 7.21, 10.632], [13.124, 3.382, 7.649], [2.923, 9.077, 4.591], [11.115, 11.77, 10.777], [1.451, 9.498, 13.876], [12.256, 4.464, 10.9], [0.578, 2.443, 13.705], [7.69, 6.189, 0.157], [6.414, 9.999, 5.914], [5.702, 1.158, 2.754], [5.481, 12.165, 4.273], [0.877, 13.183, 12.503], [13.482, 6.49, 4.953], [12.776, 1.808, 11.664], [4.408, 12.965, 8.087], [13.841, 8.311, 1.728], [10.388, 7.228, 2.174], [4.503, 3.918, 12.994], [8.143, 12.418, 0.418], [11.82, 11.938, 2.944], [6.138, 5.312, 6.748], [9.539, 2.278, 2.699], [10.066, 5.501, 7.709], [2.732, 9.512, 10.865], [2.795, 6.945, 7.804], [2.025, 13.196, 2.537], [5.944, 3.957, 2.742], [8.894, 10.517, 4.481], [11.768, 4.545, 3.927], [3.238, 1.356, 1.442], [9.952, 11.739, 6.8], [4.056, 2.734, 6.268], [4.429, 7.884, 0.284], [4.85, 13.838, 12.076], [2.597, 5.452, 11.718], [10.018, 1.138, 9.294]]}}, "structure_relaxed_by_dft": {"cubic_cell_side_angstrom": 14.071, "positions_angstrom": {"As": [[1.408, 12.764, 9.83], [6.476, 2.191, 9.561], [13.653, 13.592, 8.359], [0.947, 2.644, 4.173], [13.826, 11.349, 13.515], [13.118, 9.908, 11.676], [9.053, 0.19, 11.572], [7.926, 3.819, 10.988], [8.261, 2.376, 7.873], [5.542, 8.794, 2.332], [4.397, 7.471, 4.12], [2.043, 1.132, 5.844], [10.496, 9.23, 7.981], [12.793, 2.466, 5.238], [3.895, 10.796, 2.628], [7.185, 12.783, 8.474], [7.767, 8.523, 13.105], [3.926, 5.411, 9.565]], "Si": [[0.74, 10.511, 10.098], [6.967, 0.018, 10.47], [6.375, 5.198, 12.148], [4.41, 1.424, 8.45], [0.803, 1.556, 7.895], [9.72, 9.963, 10.123]], "Te": [[5.397, 11.625, 13.502], [11.382, 5.067, 13.961], [9.086, 9.893, 0.891], [7.293, 10.706, 10.235], [9.843, 0.208, 5.07], [4.102, 9.389, 8.306], [2.387, 2.144, 9.801], [10.574, 0.918, 1.062], [10.011, 7.99, 4.7], [0.862, 12.176, 6.539], [7.332, 0.825, 5.948], [11.785, 7.095, 8.781], [14.012, 9.767, 7.793], [1.804, 5.026, 5.079], [9.759, 7.839, 11.488], [7.098, 5.139, 4.056], [2.997, 6.0, 2.388], [13.231, 0.302, 1.766], [8.142, 7.983, 7.679], [13.51, 10.217, 3.487], [0.009, 5.2, 0.619], [8.353, 2.313, 12.992], [5.9, 6.951, 10.387], [13.286, 3.493, 7.615], [2.575, 9.373, 4.406], [11.342, 11.693, 10.988], [1.858, 9.8, 13.997], [12.029, 4.604, 11.328], [0.565, 2.546, 13.985], [7.784, 6.068, 0.043], [6.393, 9.958, 5.812], [6.208, 0.922, 2.198], [5.402, 12.118, 4.375], [0.869, 13.399, 12.303], [13.557, 6.48, 5.102], [12.932, 2.031, 11.767], [4.556, 12.959, 8.102], [13.466, 8.485, 1.299], [10.746, 7.413, 2.092], [4.284, 3.836, 12.778], [7.833, 12.45, 0.428], [11.667, 12.103, 2.679], [6.55, 4.958, 6.81], [9.495, 2.637, 2.93], [9.39, 5.503, 7.755], [2.907, 9.58, 11.074], [2.675, 7.088, 7.943], [2.057, 13.128, 2.88], [5.251, 3.664, 2.683], [9.039, 10.623, 4.509], [11.732, 4.508, 3.941], [3.635, 0.581, 1.26], [10.276, 11.94, 6.651], [4.256, 2.587, 6.214], [4.357, 7.625, 0.366], [4.956, 13.918, 12.021], [2.446, 5.603, 11.755], [10.121, 0.979, 9.303]]}}, "run_times": ["a learned potential's quench at 0.5 K/ps in LAMMPS, 4 melts to a run, 4 runs (400 atoms): 4,513 to 5,137 s each on 4 vCPUs (Intel Xeon).", "a learned potential's quench of 6 small cells in LAMMPS (82 atoms): 162 s on 4 vCPUs (Intel Xeon).", "r²SCAN-D3 relaxation, 6 runs (80 to 82 atoms): 245 to 471 s each on 16 vCPUs (AMD EPYC, Intel Xeon).", "r²SCAN-D3 single point, 6 runs (80 to 82 atoms): 10 to 17 s each on 16 vCPUs (AMD EPYC, Intel Xeon).", "HSE06 single point, 6 runs (80 to 82 atoms): 35 to 65 s each on 16 vCPUs (AMD EPYC, Intel Xeon)."]}